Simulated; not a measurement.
{"formula": "RbKPoSe4", "space_group": "Cm", "property": "Bader charges", "method": {"name": "r²SCAN+rVV10, with Bader's analysis of the density", "program": "our DFT code", "known_error": "In our tests on over 100 crystals, our DFT code's and VASP's mean charges of an element differed by 0.01 e in the median, and by about 0.3 e at most, in perchlorates, where our DFT code's match a calculation with all the electrons."}, "notes": ["A Bader charge is not an oxidation state: in a salt it's usually smaller, and in an alloy it also counts how the atoms share the space.", "Our own script averages the atoms' charges, and gives any maximum of the density on a bond between two like atoms of a non-metal or metalloid to those atoms.", "The values leave out spin–orbit coupling.", "The remaining notes are on the crystal's structure and ground state.", "Nearly all the compounds of Po from which the hull is built are copies of like elements' compounds, so a missing competing phase is likelier than usual."], "caution": "The crystal's structure or ground state is in some doubt; see the notes after the results.", "structure": {"cell": {"a": 10.792, "b": 8.523, "c": 5.313, "beta": 115.9}, "sites": [["Rb", "2a", 0, 0, 0], ["K", "2a", 0.3508, 0, 0.6491], ["Po", "2a", 0.6757, 0, 0.3229], ["Se", "4b", 0.0882, 0.2569, 0.5892], ["Se", "4b", 0.2634, 0.2541, 0.0608]], "relaxed_in": "r²SCAN+rVV10", "starting_structure": "a guess, made by putting other elements into another crystal's structure, with its cell estimated from like compounds, by learned potentials and a fit to DFT's volumes"}, "values": {"mean_charges_e": {"Rb": 0.79, "K": 0.82, "Po": 0.49, "Se": -0.53}, "mean_basin_volumes_Å3": {"Rb": 26.7, "K": 21.9, "Po": 36.3, "Se": 33.7}}, "ground_state": {"method": "r²SCAN+rVV10", "program": "our DFT code", "energy_above_hull_meV_per_atom": 3, "magnetic_order": "none"}, "notes_on_the_results": {"notes": ["The remaining notes are on the crystal's structure and ground state.", "Spin–orbit coupling narrows the gap in r²SCAN+rVV10 little, if at all. In our tests on such compounds of Pb, Bi or Po, that gap was typically 20 to 30% narrower than HSE06's, which may itself be too wide."]}, "run_times": {"this_property": ["Our DFT code, r²SCAN+rVV10 single point with Bader charges (7 atoms, 180 k-points): 61 s on 4 vCPUs (Intel Xeon)."]}}